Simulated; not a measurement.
{"formula": "La2Cr2Ge2N", "space_group": "C2/m", "property": "plasma frequency and Fermi velocity", "method": {"name": "r²SCAN", "program": "The DFT code and BoltzTraP2 26.3.1", "known_error": "In our tests on 28 metals, its plasma frequencies missed the measured ones by 13% in the median and were mostly too high, most of all in the magnets Fe and FeSn, at 1.7 and 2.6 times the measured."}, "notes": ["BoltzTraP2 interpolated the bands from 1130 irreducible k-points. The sums over the Fermi surface are at 300 K, without spin–orbit coupling. The plasma frequency is Drude's, unscreened. All electrons are taken to have one mean free path λ, which isn't calculated. Correlations that make electrons heavier are left out.", "These are the figures of the magnetic order that is given, and can change much with that order.", "The remaining notes are on the crystal's structure and ground state.", "r²SCAN can give a metal moments that are too large, or that the real one lacks, and can choose the wrong order."], "structure": {"cell": {"a": 11.395, "b": 4.004, "c": 7.425, "beta": 127.16}, "sites": [["La", "4i", 0.4345, 0, 0.7166], ["Cr", "4i", 0.1995, 0, 0.0776], ["Ge", "4i", 0.1427, 0, 0.6795], ["N", "2a", 0, 0, 0]], "relaxed_in": "r²SCAN", "starting_structure": "a guess, made by putting other elements into a known structure and scaling its cell"}, "values": {"plasma_frequency_eV": 1.61, "rms_fermi_velocity_1e5_m_per_s": 2.81, "resistivity_times_mean_free_path_1e-16_ohm_m2": 55.3, "lowest_plasma_frequency_eV": 0.79, "highest_plasma_frequency_eV": 2.51, "resistivity_times_mean_free_path_along_best_axis_1e-16_ohm_m2": 23.1, "resistivity_times_mean_free_path_along_worst_axis_1e-16_ohm_m2": 189}, "ground_state": {"method": "r²SCAN", "program": "dft", "energy_above_hull_meV_per_atom": 6, "magnetic_order": "antiferromagnetic"}, "notes_on_the_results": {"notes": ["The plasma frequency is 2.51 eV along b, 0.91 at 8° from a and 0.79 at 8° from the normal to the ab plane, with a root mean square of 1.61. On their own k-mesh, these sums have 0.24 states per eV and atom at the Fermi level.", "The resistivity times λ is 23.1 × 10⁻¹⁶ Ω m² along b, 173 along a and 189 normal to the ab plane, with a harmonic mean of 55.3."]}, "run_times": {"this_property": ["r²SCAN single point with band energies, 5 runs (7 atoms, 672 k-points, spin-polarised): from 38 s (bands at 320 k-points) to 69 s (bands at 1,130 k-points) on 16 vCPUs (AMD EPYC), summing to 3.9 min.", "BoltzTraP2, band interpolation and Boltzmann transport, 3 runs (7 atoms, 8 bands): from 4 s (148 irreducible k-points) to 9 s (1,130 irreducible k-points) on 4 vCPUs (AMD EPYC), summing to 17 s.", "Together these used 63 vCPU-minutes."]}}